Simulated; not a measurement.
{"material": "P6₃/mmc Zr(10-11) on Pnnm InS(101)", "family": "metals on semiconductors and insulators", "design": {"substrate": "InS", "film": "Zr", "fit": 1}, "method": "One abrupt interface between two stoichiometric slabs in vacuum, at 0 K, with the film strained to the substrate. Indices are on the axes of each space group's standard setting. Each crystal was relaxed beforehand in r²SCAN+rVV10 in VASP. The learned potential PET-MAD ranked its faces and endings, and with D3 chose the arrangement, and but for magnetic metals and some other magnets set the film's thinning and inner displacements and each slab's far face, which DFT holds as they are. r²SCAN+rVV10 in our DFT code (PAW, 480 eV, dipole correction) relaxed up to 6 Å on each side of the interface, and the same atoms of each slab alone, for up to three pairs of endings. The values are those of the pair with the highest work of separation less the cost of its two cuts, which is the potential's less what the bare slabs gain in DFT. Band edges are those of the unstrained bulk crystals in HSE06, plus any spin–orbit shift from r²SCAN in VASP, lined up by the atoms' potentials in each slab's middle, and followed to the interface along any field there.", "check_against_measurements": {"summary": "The barriers were compared with published measurements on 249 pairs, whatever face was measured and with a pair's two barriers related by its measured gap, and were 0.45 eV off for electrons and 0.53 for holes (root mean square), with the largest misses on wide gaps. Their differences between two substrates under one metal beat predicting none, though for electrons only narrowly without the gaps of over 5 eV, but those between two metals on one substrate didn't: they were 0.44 eV off against 0.38, though 70% of those measured at 0.2 eV or more had the right sign. The works were compared with those of 62 pairs, mostly from liquid drops on ceramics or glass and then raised by 28% (the median by which the solid metals' calculated surface energies exceed their liquids' measured surface tensions), and were 0.76 J/m² too high on average, most of all on nitrides, SiC and diamond, and their differences were worse than predicting none (1.04 against 0.54 J/m²). The dipole is unchecked. Where two metals' barriers were calculated to differ by 0.65 eV or more, the measured difference was typically a third of that, so a ranking of metals is the calculation's, and may not hold in real contacts. The 25 electron barriers that were calculated at 0.6 eV or less, with 1.5 eV or more for holes, were 0.5 eV too low on average. About a fifth of the library was added after this comparison: most of its magnets, ordered alloys and semimetals, every crystal of over 24 atoms, and those with Pr, Nd or a noble gas. Eleven electron barriers with those metals, seven of them Cr's, were then 0.77 eV off, or 0.43 without Cr on BN, which was 2.2 eV too low. Three more were stopped unfinished.", "properties": {"electron barrier": {"bar": "missed, with an error in a change of substrate of 0.63 eV, against a bar of 0.40 and 1.31 for predicting no change", "least_change_taken_as_resolved": "0.65 eV"}, "hole barrier": {"bar": "missed, with an error in a change of substrate of 0.80 eV, against a bar of 0.40 and 1.71 for predicting no change", "least_change_taken_as_resolved": "0.8 eV"}}, "failed": {"a barrier's change between two metals on one substrate": "an error of 0.44 eV, against a bar of 0.40 and 0.38 for predicting no change", "work of separation": "an error in a change of 1.04 J/m², against a bar of 0.45 and 0.54 for predicting no change"}}, "known_limit": "Against measurements of liquid metals on crystals with a gap, this method's works of separation did worse than predicting no change. They are those of ideal, clean faces, and can be many times the measured ones, above all on diamond, SiC and nitrides.", "warnings": ["Nothing tests how far the two crystals would react in time, or whether this interface could be grown. Other faces, endings or oxygen contents can give very different values."], "caution": "Some of these results are doubtful; see the notes after them.", "substrate": {"formula": "InS", "space_group": "Pnnm", "lattice_lengths_A": [4.488, 10.7, 3.954], "face": "(101)", "cells_in_the_ending": 1, "outer_planes_before_relaxing": "In₂, S₄ at 0.4 Å, In₂ at 0.7 Å, In₂ at 3.0 Å", "on_the_relaxed_bare_face": "each element's outermost atom lies at a depth of 0.0 Å for S and 0.2 Å for In", "hse06_gap_eV": 1.89, "r2scan_rvv10_gap_without_spin_orbit_coupling_eV": 1.48, "spin_orbit_coupling_included": true, "bare_ionisation_energy_eV": 5.74, "bare_electron_affinity_eV": 3.85}, "film": {"formula": "Zr", "space_group": "P6_3/mmc", "lattice_lengths_A": [3.236, 3.236, 5.14], "face": "(10-11)", "cells_in_the_ending": 1, "outer_planes_before_relaxing": "Zr, Zr at 0.4 Å, Zr at 2.5 Å, Zr at 2.9 Å", "note": "The lattice lengths are the unstrained crystal's, and the bare levels the strained film's.", "bare_work_function_eV": 3.98}, "fit": "7 cells of Zr(10-11) on 2 of InS(101), with [2-1-1-3] along [10-1], in 128.0 Å² and 198 atoms; the film is strained by −1.5% and −2.0% in the plane and +1.9% along its normal", "values": {"electron_barrier_eV": 0.61, "hole_barrier_eV": 1.28, "work_of_separation_J_per_m2": 3.05, "shortest_distance_across_A": 2.52, "interface_dipole_eV": -0.48}, "standard_errors": {}, "definitions": {"electron_barrier_eV": "The substrate's conduction edge less the Fermi level.", "hole_barrier_eV": "The Fermi level less the substrate's valence edge.", "work_of_separation_J_per_m2": "The energy to part the interface into two relaxed slabs, with the film still strained.", "shortest_distance_across_A": "The shortest distance between an atom of the substrate and one of the film.", "interface_dipole_eV": "How far joining raises the film's levels against the substrate's, from where a common vacuum level puts them."}, "search": ["the learned potential PET-MAD, with D3's dispersion, relaxed 32 placings, and has a work of separation of 3.12 J/m² for this one", "InS ends, before relaxing and in one cell of its face, in In₂, S₄ at 0.4 Å, In₂ at 0.7 Å, In₂ at 3.0 Å", "Zr ends, before relaxing and in one cell of its face, in Zr, Zr at 0.4 Å, Zr at 2.5 Å, Zr at 2.9 Å"], "other_endings": [], "bonding": "shortest distance across 2.52 Å (Zr–S, the film's atom first); contacts within 1.17 times their covalent radii and 0.7 Å of both atoms' shortest: Zr–S 23.4 per nm² at 2.52–3.18 Å, Zr–In 9.4 per nm² at 2.94–3.31 Å", "structure": {"cell_A": [[5.981, 0.0, 0.0], [0.0, 21.4, 0.0], [0.0, 0.0, 48.0]], "symbols": "In In S S S S In In In In S S S S In In In In S S S S In In In In S S S S In In In In S S S S In In In In S S S S In In In In S S S S In In In In S S S S In In In In S S S S In In In In S S S S In In In In S S S S In In In In S S S S In In In In S S S S In In In In S S S S In In In In S S S S In In In In S S S S In In Zr Zr Zr Zr Zr Zr Zr Zr Zr Zr Zr Zr Zr Zr Zr Zr Zr Zr Zr Zr Zr Zr Zr Zr Zr Zr Zr Zr Zr Zr Zr Zr Zr Zr Zr Zr Zr Zr Zr Zr Zr Zr Zr Zr Zr Zr Zr Zr Zr Zr Zr Zr Zr Zr Zr Zr Zr Zr Zr Zr Zr Zr Zr Zr Zr Zr Zr Zr Zr Zr", "substrate_atoms": 128, "positions_from_the_learned_potential_A": [[0.28, 9.5, 7.44], [3.27, 6.56, 7.44], [0.6, 3.79, 7.19], [3.59, 1.56, 7.24], [0.74, 7.03, 7.3], [3.73, 9.03, 7.31], [1.13, 1.46, 7.61], [4.13, 3.9, 7.6], [3.43, 9.49, 9.84], [0.43, 6.56, 9.83], [3.76, 3.79, 10.2], [0.76, 1.57, 10.2], [3.87, 7.01, 10.21], [0.88, 9.04, 10.21], [4.21, 1.36, 10.49], [1.22, 4.0, 10.5], [0.69, 9.42, 12.77], [3.68, 6.62, 12.77], [1.05, 3.71, 13.08], [4.04, 1.64, 13.08], [1.17, 6.99, 13.19], [4.16, 9.06, 13.19], [1.53, 1.28, 13.51], [4.52, 4.07, 13.51], [4.06, 9.42, 15.73], [1.07, 6.62, 15.73], [4.41, 3.71, 16.05], [1.42, 1.64, 16.05], [4.54, 6.99, 16.16], [1.55, 9.06, 16.16], [4.9, 1.28, 16.47], [1.91, 4.07, 16.47], [1.44, 9.42, 18.7], [4.43, 6.62, 18.7], [1.8, 3.71, 19.01], [4.79, 1.64, 19.01], [1.93, 6.99, 19.13], [4.92, 9.06, 19.13], [2.28, 1.28, 19.44], [5.27, 4.07, 19.44], [4.81, 9.42, 21.67], [1.82, 6.62, 21.67], [5.17, 3.71, 21.98], [2.17, 1.64, 21.98], [5.29, 6.99, 22.09], [2.3, 9.06, 22.09], [5.65, 1.28, 22.41], [2.66, 4.07, 22.41], [2.21, 9.48, 24.61], [5.32, 6.61, 24.6], [2.52, 3.67, 25.06], [5.56, 1.58, 24.94], [2.78, 7.01, 25.01], [5.82, 8.95, 25.46], [3.12, 1.25, 25.55], [0.0, 4.0, 25.42], [0.27, 9.34, 27.97], [3.02, 5.8, 27.16], [2.35, 3.01, 29.2], [5.43, 1.24, 29.1], [1.1, 6.31, 28.99], [3.97, 7.8, 29.14], [2.98, 0.4, 28.23], [5.18, 4.24, 28.16], [0.28, 20.2, 7.44], [3.27, 17.26, 7.44], [0.6, 14.49, 7.19], [3.59, 12.26, 7.24], [0.74, 17.73, 7.3], [3.73, 19.73, 7.31], [1.13, 12.16, 7.61], [4.13, 14.6, 7.6], [3.43, 20.19, 9.84], [0.43, 17.26, 9.83], [3.76, 14.49, 10.2], [0.76, 12.27, 10.2], [3.87, 17.71, 10.21], [0.88, 19.74, 10.21], [4.21, 12.06, 10.49], [1.22, 14.7, 10.5], [0.69, 20.12, 12.77], [3.68, 17.32, 12.77], [1.05, 14.41, 13.08], [4.04, 12.34, 13.08], [1.17, 17.69, 13.19], [4.16, 19.76, 13.19], [1.53, 11.98, 13.51], [4.52, 14.77, 13.51], [4.06, 20.12, 15.73], [1.07, 17.32, 15.73], [4.41, 14.41, 16.05], [1.42, 12.34, 16.05], [4.54, 17.69, 16.16], [1.55, 19.76, 16.16], [4.9, 11.98, 16.47], [1.91, 14.77, 16.47], [1.44, 20.12, 18.7], [4.43, 17.32, 18.7], [1.8, 14.41, 19.01], [4.79, 12.34, 19.01], [1.93, 17.69, 19.13], [4.92, 19.76, 19.13], [2.28, 11.98, 19.44], [5.27, 14.77, 19.44], [4.81, 20.12, 21.67], [1.82, 17.32, 21.67], [5.17, 14.41, 21.98], [2.17, 12.34, 21.98], [5.29, 17.69, 22.09], [2.3, 19.76, 22.09], [5.65, 11.98, 22.41], [2.66, 14.77, 22.41], [2.19, 20.2, 24.6], [5.3, 17.32, 24.59], [2.53, 14.39, 25.05], [5.57, 12.29, 24.94], [2.75, 17.72, 25.02], [5.76, 19.69, 25.43], [3.11, 11.97, 25.51], [0.02, 14.72, 25.39], [0.52, 19.74, 27.9], [3.08, 16.53, 27.17], [2.41, 13.83, 29.2], [5.59, 12.22, 29.2], [1.18, 17.08, 29.07], [4.21, 18.65, 29.04], [3.15, 11.07, 28.19], [5.32, 14.96, 28.14], [4.02, 0.89, 40.81], [0.97, 0.05, 40.46], [2.4, 2.09, 38.5], [5.41, 1.26, 38.03], [1.59, 0.21, 35.93], [3.75, 2.45, 35.55], [5.86, 1.44, 33.38], [2.96, 0.51, 33.15], [4.06, 2.47, 30.96], [1.34, 0.94, 30.74], [3.16, 3.95, 40.81], [0.12, 3.11, 40.46], [1.54, 5.15, 38.5], [4.56, 4.32, 38.03], [0.73, 3.27, 35.93], [2.9, 5.51, 35.55], [4.93, 4.57, 33.28], [2.06, 3.63, 33.18], [3.09, 5.48, 30.46], [0.57, 4.01, 30.69], [2.31, 7.01, 40.81], [5.24, 6.16, 40.46], [0.69, 8.21, 38.5], [3.7, 7.38, 38.03], [5.86, 6.33, 35.93], [2.04, 8.57, 35.55], [4.13, 7.56, 33.42], [1.35, 6.67, 33.1], [2.05, 8.61, 30.53], [5.59, 6.98, 30.87], [1.45, 10.06, 40.81], [4.39, 9.22, 40.46], [5.82, 11.26, 38.5], [2.85, 10.43, 38.03], [5.01, 9.38, 35.93], [1.19, 11.62, 35.55], [3.25, 10.55, 33.2], [0.34, 9.67, 33.01], [1.46, 11.69, 30.82], [4.75, 10.04, 30.46], [0.6, 13.12, 40.81], [3.53, 12.28, 40.46], [4.96, 14.32, 38.5], [1.99, 13.49, 38.03], [4.15, 12.44, 35.93], [0.33, 14.68, 35.55], [2.41, 13.62, 33.42], [5.56, 12.76, 33.24], [0.62, 14.76, 30.79], [4.06, 13.17, 30.92], [5.73, 16.18, 40.81], [2.68, 15.33, 40.46], [4.11, 17.38, 38.5], [1.14, 16.55, 38.03], [3.3, 15.5, 35.93], [5.46, 17.74, 35.55], [1.58, 16.65, 33.31], [4.63, 15.73, 33.09], [5.66, 17.79, 30.98], [3.21, 16.22, 30.35], [4.87, 19.23, 40.81], [1.82, 18.39, 40.46], [3.25, 20.43, 38.5], [0.28, 19.61, 38.03], [2.44, 18.55, 35.93], [4.6, 20.8, 35.55], [0.64, 19.82, 33.25], [3.66, 18.84, 33.11], [4.75, 20.76, 30.77], [2.18, 19.34, 30.39]], "relaxed_positions_A": [[0.28, 9.5, 7.44], [3.27, 6.56, 7.44], [0.6, 3.79, 7.19], [3.59, 1.56, 7.24], [0.74, 7.03, 7.3], [3.73, 9.03, 7.31], [1.13, 1.46, 7.61], [4.13, 3.9, 7.6], [3.43, 9.49, 9.84], [0.43, 6.56, 9.83], [3.76, 3.79, 10.2], [0.76, 1.57, 10.2], [3.87, 7.01, 10.21], [0.88, 9.04, 10.21], [4.21, 1.36, 10.49], [1.22, 4.0, 10.5], [0.69, 9.42, 12.77], [3.68, 6.62, 12.77], [1.05, 3.71, 13.08], [4.04, 1.64, 13.08], [1.17, 6.99, 13.19], [4.16, 9.06, 13.19], [1.53, 1.28, 13.51], [4.52, 4.07, 13.51], [4.06, 9.42, 15.73], [1.07, 6.62, 15.73], [4.41, 3.71, 16.05], [1.42, 1.64, 16.05], [4.54, 6.99, 16.16], [1.55, 9.06, 16.16], [4.9, 1.28, 16.47], [1.91, 4.07, 16.47], [1.44, 9.42, 18.7], [4.43, 6.62, 18.7], [1.8, 3.71, 19.01], [4.79, 1.64, 19.01], [1.93, 6.99, 19.13], [4.92, 9.06, 19.13], [2.28, 1.28, 19.44], [5.27, 4.07, 19.44], [4.81, 9.42, 21.67], [1.82, 6.62, 21.67], [5.17, 3.71, 21.98], [2.17, 1.64, 21.98], [5.29, 6.99, 22.09], [2.3, 9.06, 22.09], [5.65, 1.28, 22.41], [2.66, 4.07, 22.41], [2.21, 9.47, 24.61], [5.34, 6.55, 24.6], [2.6, 3.64, 25.05], [5.62, 1.56, 24.93], [2.77, 7.0, 24.99], [5.79, 8.93, 25.45], [3.21, 1.19, 25.62], [0.08, 3.97, 25.54], [0.5, 9.1, 27.93], [3.14, 5.75, 27.12], [2.4, 3.12, 29.25], [5.58, 1.07, 28.96], [1.13, 6.26, 28.93], [4.01, 8.16, 28.95], [3.02, 0.45, 28.33], [5.26, 4.12, 28.25], [0.28, 20.2, 7.44], [3.27, 17.26, 7.44], [0.6, 14.49, 7.19], [3.59, 12.26, 7.24], [0.74, 17.73, 7.3], [3.73, 19.73, 7.31], [1.13, 12.16, 7.61], [4.13, 14.6, 7.6], [3.43, 20.19, 9.84], [0.43, 17.26, 9.83], [3.76, 14.49, 10.2], [0.76, 12.27, 10.2], [3.87, 17.71, 10.21], [0.88, 19.74, 10.21], [4.21, 12.06, 10.49], [1.22, 14.7, 10.5], [0.69, 20.12, 12.77], [3.68, 17.32, 12.77], [1.05, 14.41, 13.08], [4.04, 12.34, 13.08], [1.17, 17.69, 13.19], [4.16, 19.76, 13.19], [1.53, 11.98, 13.51], [4.52, 14.77, 13.51], [4.06, 20.12, 15.73], [1.07, 17.32, 15.73], [4.41, 14.41, 16.05], [1.42, 12.34, 16.05], [4.54, 17.69, 16.16], [1.55, 19.76, 16.16], [4.9, 11.98, 16.47], [1.91, 14.77, 16.47], [1.44, 20.12, 18.7], [4.43, 17.32, 18.7], [1.8, 14.41, 19.01], [4.79, 12.34, 19.01], [1.93, 17.69, 19.13], [4.92, 19.76, 19.13], [2.28, 11.98, 19.44], [5.27, 14.77, 19.44], [4.81, 20.12, 21.67], [1.82, 17.32, 21.67], [5.17, 14.41, 21.98], [2.17, 12.34, 21.98], [5.29, 17.69, 22.09], [2.3, 19.76, 22.09], [5.65, 11.98, 22.41], [2.66, 14.77, 22.41], [2.21, 20.19, 24.6], [5.32, 17.29, 24.59], [2.64, 14.3, 25.04], [5.65, 12.29, 24.94], [2.77, 17.7, 24.99], [5.78, 19.65, 25.41], [3.25, 11.84, 25.62], [0.12, 14.71, 25.51], [0.6, 19.72, 27.86], [3.18, 16.22, 26.99], [2.32, 13.98, 29.26], [5.61, 11.88, 28.96], [1.22, 17.13, 29.29], [4.31, 18.7, 29.03], [2.88, 11.19, 28.33], [5.59, 14.62, 28.27], [4.1, 1.13, 40.84], [1.05, 0.29, 40.49], [2.48, 2.33, 38.54], [5.49, 1.5, 38.07], [1.67, 0.45, 35.96], [3.83, 2.69, 35.59], [5.98, 1.7, 33.44], [3.07, 0.84, 33.19], [4.31, 2.6, 30.85], [1.44, 1.09, 30.82], [3.24, 4.19, 40.84], [0.2, 3.35, 40.49], [1.62, 5.39, 38.54], [4.64, 4.56, 38.07], [0.81, 3.51, 35.96], [2.97, 5.75, 35.59], [5.04, 4.77, 33.3], [2.16, 3.87, 33.25], [3.19, 5.66, 30.43], [0.7, 4.24, 30.81], [2.39, 7.25, 40.84], [5.32, 6.4, 40.49], [0.77, 8.45, 38.54], [3.78, 7.62, 38.07], [5.94, 6.57, 35.96], [2.12, 8.81, 35.59], [4.24, 7.8, 33.41], [1.38, 6.87, 33.08], [2.08, 8.83, 30.54], [5.64, 7.27, 30.74], [1.53, 10.3, 40.84], [4.47, 9.46, 40.49], [5.9, 11.5, 38.54], [2.93, 10.67, 38.07], [5.09, 9.62, 35.96], [1.27, 11.86, 35.59], [3.34, 10.8, 33.44], [0.47, 9.91, 33.07], [1.45, 11.95, 30.9], [4.67, 10.23, 30.72], [0.68, 13.36, 40.84], [3.61, 12.52, 40.49], [5.04, 14.56, 38.54], [2.07, 13.73, 38.07], [4.23, 12.68, 35.96], [0.41, 14.92, 35.59], [2.57, 13.82, 33.49], [5.65, 12.99, 33.23], [0.77, 15.09, 31.05], [4.27, 13.3, 30.77], [5.81, 16.42, 40.84], [2.76, 15.57, 40.49], [4.19, 17.62, 38.54], [1.22, 16.79, 38.07], [3.38, 15.74, 35.96], [5.54, 17.98, 35.59], [1.61, 16.92, 33.48], [4.63, 15.97, 33.07], [5.69, 18.05, 31.17], [3.48, 16.3, 30.06], [4.95, 19.47, 40.84], [1.9, 18.63, 40.49], [3.33, 20.67, 38.54], [0.36, 19.85, 38.07], [2.52, 18.79, 35.96], [4.68, 21.04, 35.59], [0.74, 20.09, 33.33], [3.75, 19.11, 33.18], [4.77, 20.9, 30.86], [2.27, 19.41, 30.38]], "largest_force_eV_per_A": 0.071}, "notes_on_the_results": {"warnings": ["The joined cell has rearranged, moving an atom of S in InS by 2.9 Å and an atom of Zr in Zr by 1.2 Å, and another search could end elsewhere.", "The crystals have begun to react or mix, and the values include that. These atoms have lost at least half of their shortest bonds to their own crystal, and are bonded to the other: 1 S of InS (from In to Zr)."]}, "run_times": ["structure search with the learned potential PET-MAD and D3 (198 atoms): 643 s on 16 vCPUs (AMD EPYC).", "r²SCAN+rVV10 potentials and edges of a bulk crystal in our DFT code (8 atoms): 10 s on 16 vCPUs (Intel Xeon).", "HSE06 band edges of a bulk crystal in our DFT code (8 atoms): 8 s on 16 vCPUs (AMD EPYC).", "r²SCAN+rVV10 relaxation of a slab in our DFT code (198 atoms): 2,547 s on 60 vCPUs (Intel Xeon).", "r²SCAN+rVV10 single point of a slab in our DFT code (198 atoms): 371 s on 60 vCPUs (Intel Xeon).", "r²SCAN+rVV10 relaxation of a slab in our DFT code, 2 runs (70 to 128 atoms): 161 to 320 s each on 16 vCPUs (AMD EPYC).", "r²SCAN+rVV10 single point of a slab in our DFT code, 2 runs (70 to 128 atoms): 100 to 132 s each on 16 vCPUs (AMD EPYC)."]}